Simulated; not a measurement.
{"capacitor": "A film of polar (Pca2₁) Hf₀.₅Zr₀.₅O₂ (001), 8 cation planes thick, at the polar bulk's lattice, between VO₂-ended SrVO₃(001) electrodes", "method": "Plane-wave PAW r²SCAN+rVV10 and HSE06 in VASP, in a shorted, periodic stack, from interfaces that the learned potential PET-MAD proposed.", "no_result": "The electrons didn't reach self-consistency.", "run_times": ["search for an interface's structure with the learned potential PET-MAD, 2 runs (60 atoms): 338 to 485 s each on 32 vCPUs (AMD EPYC, Intel Xeon).", "first relaxation of a capacitor with the learned potential PET-MAD, 6 runs (72 to 84 atoms): 18 to 23 s each on 8 vCPUs (AMD EPYC).", "PBEsol single points of a capacitor, and of a crystal that repeats its film's middle, in Quantum ESPRESSO (84 atoms): 1,457 s on 32 vCPUs (AMD EPYC)."]}